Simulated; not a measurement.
{"material": "Fm-3m TiN(100) on Fm-3m NaH(100)", "family": "metals on semiconductors and insulators", "design": {"substrate": "NaH", "film": "TiN", "fit": 1}, "method": "One abrupt interface between two stoichiometric slabs in vacuum, at 0 K, with the film strained to the substrate. Indices are on the axes of each space group's standard setting. Each crystal was relaxed beforehand in r²SCAN+rVV10 in VASP. The learned potential PET-MAD ranked its faces and endings, and with D3 chose the arrangement, and but for magnetic metals and some other magnets set the film's thinning and inner displacements and each slab's far face, which DFT holds as they are. r²SCAN+rVV10 in our DFT code (PAW, 480 eV, dipole correction) relaxed up to 6 Å on each side of the interface, and the same atoms of each slab alone, for up to three pairs of endings. The values are those of the pair with the highest work of separation less the cost of its two cuts, which is the potential's less what the bare slabs gain in DFT. Band edges are those of the unstrained bulk crystals in HSE06, plus any spin–orbit shift from r²SCAN in VASP, lined up by the atoms' potentials in each slab's middle, and followed to the interface along any field there.", "check_against_measurements": {"summary": "The barriers were compared with published measurements on 249 pairs, whatever face was measured and with a pair's two barriers related by its measured gap, and were 0.45 eV off for electrons and 0.53 for holes (root mean square), with the largest misses on wide gaps. Their differences between two substrates under one metal beat predicting none, though for electrons only narrowly without the gaps of over 5 eV, but those between two metals on one substrate didn't: they were 0.44 eV off against 0.38, though 70% of those measured at 0.2 eV or more had the right sign. The works were compared with those of 62 pairs, mostly from liquid drops on ceramics or glass and then raised by 28% (the median by which the solid metals' calculated surface energies exceed their liquids' measured surface tensions), and were 0.76 J/m² too high on average, most of all on nitrides, SiC and diamond, and their differences were worse than predicting none (1.04 against 0.54 J/m²). The dipole is unchecked. Where two metals' barriers were calculated to differ by 0.65 eV or more, the measured difference was typically a third of that, so a ranking of metals is the calculation's, and may not hold in real contacts. The 25 electron barriers that were calculated at 0.6 eV or less, with 1.5 eV or more for holes, were 0.5 eV too low on average. About a fifth of the library was added after this comparison: most of its magnets, ordered alloys and semimetals, every crystal of over 24 atoms, and those with Pr, Nd or a noble gas. Eleven electron barriers with those metals, seven of them Cr's, were then 0.77 eV off, or 0.43 without Cr on BN, which was 2.2 eV too low. Three more were stopped unfinished.", "properties": {"electron barrier": {"bar": "missed, with an error in a change of substrate of 0.63 eV, against a bar of 0.40 and 1.31 for predicting no change", "least_change_taken_as_resolved": "0.65 eV"}, "hole barrier": {"bar": "missed, with an error in a change of substrate of 0.80 eV, against a bar of 0.40 and 1.71 for predicting no change", "least_change_taken_as_resolved": "0.8 eV"}}, "failed": {"a barrier's change between two metals on one substrate": "an error of 0.44 eV, against a bar of 0.40 and 0.38 for predicting no change", "work of separation": "an error in a change of 1.04 J/m², against a bar of 0.45 and 0.54 for predicting no change"}}, "known_limit": "Against measurements of liquid metals on crystals with a gap, this method's works of separation did worse than predicting no change. They are those of ideal, clean faces, and can be many times the measured ones, above all on diamond, SiC and nitrides. Our DFT code often warns that a k-mesh, which is shifted off Γ, lacks the crystal's symmetry. For 107 bulk crystals with that warning, the HSE06 gaps were within 0.1 eV of VASP's. Its effect on the slabs is untested.", "warnings": ["Nothing tests whether the two crystals would react, or whether this interface could be grown. Other faces, endings or oxygen contents can give very different values."], "substrate": {"formula": "NaH", "space_group": "Fm-3m", "lattice_lengths_A": [4.759, 4.759, 4.759], "face": "(100)", "cells_in_the_ending": 1, "outer_planes_before_relaxing": "NaH, NaH at 2.4 Å", "hse06_gap_eV": 4.9, "r2scan_rvv10_gap_without_spin_orbit_coupling_eV": 4.4, "spin_orbit_coupling_included": false, "bare_ionisation_energy_eV": 5.01, "bare_electron_affinity_eV": 0.11}, "film": {"formula": "TiN", "space_group": "Fm-3m", "lattice_lengths_A": [4.233, 4.233, 4.233], "face": "(100)", "cells_in_the_ending": 1, "outer_planes_before_relaxing": "TiN, TiN at 2.1 Å", "note": "The lattice lengths are the unstrained crystal's, and the bare levels the strained film's.", "bare_work_function_eV": 2.87}, "fit": "5 cells of TiN(100) on 4 of NaH(100), with [031] along [011], in 45.3 Å² and 124 atoms; the film is strained by +0.6% and +0.6% in the plane and +0.0% along its normal", "values": {"electron_barrier_eV": 1.28, "hole_barrier_eV": 3.62, "work_of_separation_J_per_m2": 0.47, "shortest_distance_across_A": 2.14, "interface_dipole_eV": 1.48}, "standard_errors": {}, "definitions": {"electron_barrier_eV": "The substrate's conduction edge less the Fermi level.", "hole_barrier_eV": "The Fermi level less the substrate's valence edge.", "work_of_separation_J_per_m2": "The energy to part the interface into two relaxed slabs, with the film still strained.", "shortest_distance_across_A": "The shortest distance between an atom of the substrate and one of the film.", "interface_dipole_eV": "How far joining raises the film's levels against the substrate's, from where a common vacuum level puts them."}, "search": ["the learned potential PET-MAD, with D3's dispersion, relaxed 32 placings, and has a work of separation of 0.70 J/m² for this one", "NaH ends, before relaxing and in one cell of its face, in NaH, NaH at 2.4 Å", "TiN ends, before relaxing and in one cell of its face, in TiN, TiN at 2.1 Å"], "other_endings": [], "bonding": "shortest distance across 2.14 Å (Ti–H, the film's atom first); contacts within 1.17 times their covalent radii and 0.7 Å of both atoms' shortest: Ti–H 4.4 per nm² at 2.14–2.15 Å, N–Na 4.4 per nm² at 2.49 Å, Ti–Na 4.4 per nm² at 3.00–3.03 Å", "structure": {"cell_A": [[6.73, 0.0, 0.0], [0.0, 6.73, 0.0], [0.0, 0.0, 43.2]], "symbols": "Na H Na H Na H Na H Na H Na H Na H Na H Na H Na H Na H Na H Na H Na H Na H Na H Na H Na H Na H Na H Na H Na H Na H Na H Na H Na H Na H Na H Na H Na H Na H Na H Ti N Ti N Ti N Ti N Ti N Ti N Ti N Ti N Ti N Ti N Ti N Ti N Ti N Ti N Ti N Ti N Ti N Ti N Ti N Ti N Ti N Ti N Ti N Ti N Ti N Ti N Ti N Ti N Ti N Ti N", "substrate_atoms": 64, "positions_from_the_learned_potential_A": [[1.68, 1.68, 6.69], [6.73, 0.0, 6.67], [3.38, 3.37, 9.06], [1.69, 1.69, 9.07], [1.68, 1.68, 11.43], [-0.0, 3.37, 11.43], [0.0, 0.0, 13.81], [1.68, 1.68, 13.81], [1.68, 1.68, 16.19], [3.37, -0.0, 16.19], [0.0, 0.0, 18.57], [1.68, 1.68, 18.57], [1.73, 1.7, 20.92], [6.65, 0.06, 20.96], [0.15, 0.38, 23.25], [1.98, 1.57, 23.14], [1.68, 5.05, 6.69], [6.73, 3.37, 6.67], [3.38, 0.01, 9.06], [1.69, 5.05, 9.07], [1.68, 5.05, 11.43], [-0.0, 6.73, 11.43], [-0.0, 3.37, 13.81], [1.68, 5.05, 13.81], [1.68, 5.05, 16.19], [3.37, 3.37, 16.19], [-0.0, 3.37, 18.57], [1.68, 5.05, 18.57], [1.63, 5.03, 20.92], [6.66, 3.36, 21.01], [6.68, 3.66, 23.4], [1.32, 5.22, 23.14], [5.05, 1.68, 6.69], [3.36, 0.0, 6.67], [0.01, 3.37, 9.06], [5.05, 1.69, 9.07], [5.05, 1.68, 11.43], [3.37, 3.37, 11.43], [3.37, -0.0, 13.81], [5.05, 1.68, 13.81], [5.05, 1.68, 16.19], [6.73, -0.0, 16.19], [3.37, -0.0, 18.57], [5.05, 1.68, 18.57], [5.05, 1.68, 20.83], [3.44, 6.68, 20.99], [3.17, 6.31, 23.28], [5.52, 1.9, 23.92], [5.05, 5.05, 6.69], [3.36, 3.37, 6.67], [0.01, 0.01, 9.06], [5.05, 5.05, 9.07], [5.05, 5.05, 11.43], [3.37, 6.73, 11.43], [3.37, 3.37, 13.81], [5.05, 5.05, 13.81], [5.05, 5.05, 16.19], [6.73, 3.37, 16.19], [3.37, 3.37, 18.57], [5.05, 5.05, 18.57], [5.05, 5.04, 20.85], [3.44, 3.37, 21.01], [3.51, 2.99, 23.39], [4.59, 4.8, 23.91], [3.73, 2.66, 36.35], [4.4, 4.68, 36.53], [4.4, 4.68, 34.36], [3.73, 2.66, 34.38], [3.72, 2.66, 32.28], [4.4, 4.68, 32.25], [4.4, 4.68, 30.13], [3.73, 2.66, 30.17], [3.75, 2.69, 28.04], [4.41, 4.69, 28.02], [4.42, 4.73, 25.94], [3.69, 2.66, 25.88], [5.07, 6.7, 36.35], [5.75, 1.99, 36.53], [5.74, 1.99, 34.36], [5.07, 6.7, 34.38], [5.07, 6.7, 32.28], [5.75, 1.99, 32.25], [5.74, 1.99, 30.13], [5.07, 6.7, 30.17], [5.07, 6.7, 28.04], [5.73, 1.98, 28.02], [5.71, 1.95, 25.95], [5.07, 6.7, 25.9], [1.03, 1.32, 36.35], [1.71, 3.34, 36.53], [1.71, 3.34, 34.36], [1.03, 1.32, 34.38], [1.03, 1.32, 32.28], [1.71, 3.34, 32.25], [1.7, 3.34, 30.14], [1.03, 1.32, 30.18], [0.99, 1.32, 28.06], [1.7, 3.33, 28.06], [1.7, 3.33, 26.1], [1.02, 1.3, 25.92], [2.38, 5.35, 36.35], [3.06, 0.64, 36.53], [3.05, 0.64, 34.36], [2.38, 5.35, 34.38], [2.38, 5.36, 32.28], [3.05, 0.64, 32.25], [3.05, 0.64, 30.14], [2.38, 5.35, 30.18], [2.41, 5.34, 28.06], [3.04, 0.65, 28.06], [3.01, 0.67, 26.11], [2.39, 5.37, 25.91], [6.42, 4.01, 36.35], [0.36, 6.03, 36.53], [0.36, 6.03, 34.36], [6.42, 4.01, 34.38], [6.42, 4.01, 32.28], [0.36, 6.03, 32.25], [0.36, 6.03, 30.14], [6.42, 4.01, 30.17], [6.39, 3.98, 28.04], [0.37, 6.01, 28.06], [0.4, 5.99, 26.1], [6.45, 4.0, 25.88]], "relaxed_positions_A": [[1.68, 1.68, 6.69], [6.73, 0.0, 6.67], [3.38, 3.37, 9.06], [1.69, 1.69, 9.07], [1.68, 1.68, 11.43], [0.0, 3.37, 11.43], [0.0, 0.0, 13.81], [1.68, 1.68, 13.81], [1.68, 1.68, 16.19], [3.37, 0.0, 16.19], [0.0, 0.0, 18.57], [1.68, 1.68, 18.57], [1.72, 1.7, 20.94], [6.67, 0.06, 20.94], [0.16, 0.38, 23.34], [2.0, 1.55, 23.11], [1.68, 5.05, 6.69], [6.73, 3.37, 6.67], [3.38, 0.01, 9.06], [1.69, 5.05, 9.07], [1.68, 5.05, 11.43], [0.0, 6.73, 11.43], [0.0, 3.37, 13.81], [1.68, 5.05, 13.81], [1.68, 5.05, 16.19], [3.37, 3.37, 16.19], [0.0, 3.37, 18.57], [1.68, 5.05, 18.57], [1.64, 5.03, 20.94], [6.67, 3.37, 20.97], [6.66, 3.67, 23.47], [1.31, 5.21, 23.11], [5.05, 1.68, 6.69], [3.36, 0.0, 6.67], [0.01, 3.37, 9.06], [5.05, 1.69, 9.07], [5.05, 1.68, 11.43], [3.37, 3.37, 11.43], [3.37, 0.0, 13.81], [5.05, 1.68, 13.81], [5.05, 1.68, 16.19], [6.73, 0.0, 16.19], [3.37, 0.0, 18.57], [5.05, 1.68, 18.57], [5.05, 1.68, 20.9], [3.43, 6.67, 20.96], [3.17, 6.31, 23.36], [5.48, 1.89, 23.88], [5.05, 5.05, 6.69], [3.36, 3.37, 6.67], [0.01, 0.01, 9.06], [5.05, 5.05, 9.07], [5.05, 5.05, 11.43], [3.37, 6.73, 11.43], [3.37, 3.37, 13.81], [5.05, 5.05, 13.81], [5.05, 5.05, 16.19], [6.73, 3.37, 16.19], [3.37, 3.37, 18.57], [5.05, 5.05, 18.57], [5.05, 5.04, 20.92], [3.42, 3.36, 20.97], [3.5, 2.99, 23.48], [4.63, 4.81, 23.88], [3.72, 2.66, 36.39], [4.4, 4.68, 36.57], [4.4, 4.68, 34.4], [3.72, 2.66, 34.42], [3.72, 2.66, 32.32], [4.4, 4.68, 32.29], [4.4, 4.68, 30.17], [3.72, 2.67, 30.22], [3.75, 2.68, 28.1], [4.4, 4.69, 28.07], [4.43, 4.73, 26.01], [3.69, 2.67, 25.94], [5.07, 6.7, 36.39], [5.75, 1.99, 36.57], [5.74, 1.99, 34.4], [5.07, 6.7, 34.42], [5.07, 6.7, 32.32], [5.74, 1.99, 32.29], [5.74, 1.99, 30.17], [5.07, 6.7, 30.22], [5.07, 6.7, 28.1], [5.74, 1.99, 28.07], [5.71, 1.95, 26.01], [5.07, 6.7, 25.95], [1.03, 1.32, 36.39], [1.71, 3.34, 36.57], [1.7, 3.34, 34.4], [1.03, 1.32, 34.42], [1.03, 1.32, 32.32], [1.71, 3.34, 32.29], [1.7, 3.34, 30.17], [1.03, 1.32, 30.22], [1.0, 1.33, 28.11], [1.7, 3.34, 28.1], [1.7, 3.33, 26.15], [1.02, 1.3, 25.95], [2.38, 5.35, 36.39], [3.05, 0.65, 36.57], [3.05, 0.64, 34.4], [2.38, 5.36, 34.42], [2.38, 5.36, 32.32], [3.05, 0.64, 32.29], [3.05, 0.64, 30.18], [2.38, 5.36, 30.22], [2.41, 5.35, 28.11], [3.04, 0.65, 28.1], [3.01, 0.67, 26.16], [2.39, 5.37, 25.95], [6.42, 4.01, 36.39], [0.36, 6.03, 36.57], [0.36, 6.03, 34.4], [6.42, 4.01, 34.42], [6.41, 4.01, 32.32], [0.36, 6.03, 32.29], [0.36, 6.03, 30.18], [6.42, 4.01, 30.22], [6.38, 4.0, 28.1], [0.37, 6.02, 28.1], [0.4, 6.01, 26.15], [6.44, 4.01, 25.94]], "largest_force_eV_per_A": 0.035}, "run_times": ["structure search with the learned potential PET-MAD and D3 (124 atoms): 121 s on 16 vCPUs (AMD EPYC).", "r²SCAN+rVV10 potentials and edges of a bulk crystal in our DFT code (2 atoms): 5 s on 16 vCPUs (AMD EPYC).", "HSE06 band edges of a bulk crystal in our DFT code (2 atoms): 4 s on 16 vCPUs (AMD EPYC).", "r²SCAN+rVV10 relaxation of a slab in our DFT code (124 atoms): 964 s on 16 vCPUs (AMD EPYC).", "r²SCAN+rVV10 single point of a slab in our DFT code, 3 runs (60 to 124 atoms): 36 to 182 s each on 16 vCPUs (AMD EPYC, Intel Xeon).", "r²SCAN+rVV10 relaxation of a slab in our DFT code, 2 runs (60 to 64 atoms): 37 to 108 s each on 16 vCPUs (Intel Xeon)."]}